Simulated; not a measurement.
{"formula": "Eu2GeI6", "space_group": "P-31m", "property": "effective masses", "method": {"name": "r²SCAN+rVV10 without spin–orbit coupling or phonons, as the bare bands' conductivity masses, averaged over each edge's carriers at 300 K", "program": "The DFT code and BoltzTraP2 26.3.1", "known_error": "We have no test on magnets or on bands as narrow as its holes', whose masses depend strongly on the functional, and whose real carriers often hop as small polarons."}, "notes": ["A carrier's mass is the harmonic mean over directions.", "The distance to the next band is the least at one k-point, among the states within 0.1 eV of the edge.", "A density-of-states mass is that of one band with both spins which would hold as many carriers.", "Spin–orbit coupling on its heavy atoms can change the masses markedly.", "The moments are held in their order, which a real crystal may have lost at 300 K. Another order, even of nearly the same energy, can halve or double a heavy mass.", "Values are capped at 50 mₑ. A heavier mass is only rough, and the interpolation's noise can make it far too light.", "r²SCAN+rVV10 puts europium's filled 4f states too high, so the holes here may be theirs where a real crystal's aren't.", "Coordinates of k are in the reciprocal axes of the conventional cell.", "The remaining notes are on the crystal's structure and ground state.", "r²SCAN can make the volume of a compound of divalent Eu 5% too small.", "r²SCAN puts europium's filled 4f states too high, so the real gap may be much wider than r²SCAN's.", "With spin–orbit coupling a gap in r²SCAN+rVV10 is usually too narrow, so it needn't be nearer the real one than the gap without.", "r²SCAN+rVV10 can choose the wrong magnetic order, or give one to a crystal that really has none."], "caution": "Some of these results are doubtful; see the notes after them.", "structure": {"cell": {"a": 7.82, "c": 6.978}, "sites": [["Eu", "2c", "1/3", "2/3", 0], ["Ge", "1a", 0, 0, 0], ["I", "6k", 0.314, 0, 0.2554]], "relaxed_in": "r²SCAN+rVV10", "starting_structure": "a guess, made by putting other elements into another crystal's structure, and relaxing or resizing it with learned potentials"}, "values": {"electron_mass_mₑ": 0.99, "electron_masses_by_direction_mₑ": {"in the ab plane": 1.0, "along c": 0.89}, "electron_density_of_states_mass_mₑ": 4.6, "effective_density_of_conduction_states_at_300_K_per_cm3": 2.4e+20, "conduction_bottom_at": "near k = (0.45, 0.1, 0.38)", "distance_to_the_next_conduction_band_of_its_spin_eV": 0.0, "distance_to_the_conduction_bottom_of_the_other_spin_eV": 0.02, "hole_mass_mₑ": "over 50", "hole_masses_by_direction_mₑ": {"in the ab plane": "over 50", "along c": "over 50"}, "hole_density_of_states_mass_mₑ": 25, "effective_density_of_valence_states_at_300_K_per_cm3": 3.1e+21, "valence_top_at": "Γ", "distance_to_the_next_valence_band_of_its_spin_eV": 0.0, "distance_to_the_valence_top_of_the_other_spin_eV": 2.2}, "ground_state": {"method": "r²SCAN+rVV10", "program": "dft", "energy_above_hull_meV_per_atom": 18, "magnetic_order": "ferromagnetic", "kind_of_order_is_decided_in_this_method": false}, "notes_on_the_results": {"notes": ["The conduction band comes within 0.02 eV of its bottom at L too.", "Holes, whose edge lies at Γ: 120 mₑ in the ab plane and 180 along c, with a harmonic mean of 140. Their density-of-states mass, that of one band with both spins which would hold as many carriers as all their valleys do, is 24.9 mₑ. At the edge's own wavevector, the next band of its spin lies 0.02 eV lower. Among the states within 0.1 eV of the edge, that vertical distance falls to zero. The other spin's edge lies about 2.20 eV lower.", "The gap of these bands, 1.10 eV, is well under HSE06's, 2.99, so their edges may be other states than the real ones, or have other shapes.", "The remaining notes are on the crystal's structure and ground state.", "The magnetic order is undecided, since the lowest states are too close to rank with confidence."]}, "run_times": {"this_property": ["r²SCAN+rVV10 single point with band energies, 7 runs (9 atoms, 150 k-points, spin-polarised): from 16 s (bands at 1 k-point) to 98 s (bands at 320 k-points) on 16 vCPUs (Intel Xeon), summing to 4.8 min.", "BoltzTraP2, band interpolation and Boltzmann transport (9 atoms, 22 bands, 651 irreducible k-points): 25 s on 4 vCPUs (Intel Xeon).", "Together these used 79 vCPU-minutes."]}}